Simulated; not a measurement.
{"property": "nucleation of a metal on a surface: a small cluster, flat against heaped", "metal": "Cu", "atoms": 4, "substrate": "monolayer 1T-HfS₂", "series": ["Cu clusters on monolayer 1T-HfS₂, by the number of atoms", "Clusters of 4 atoms on monolayer 1T-HfS₂, by the metal", "Clusters of 4 Cu atoms, by the substrate"], "slab": "It's one free-standing layer. Its cell has 48 atoms.", "method": "Plane-wave PAW DFT, with a dipole correction, a 2×2 k-mesh and 0.03 eV of Gaussian smearing, from which the energies are extrapolated to none. r²SCAN+rVV10 (cutoff 450 eV) chose the structures. PBEsol (420 eV) and rev-vdW-DF2 (420 eV) relaxed those again wherever they give a value, with no wider search. Each of these has its own lattice constant. HSE06+D3(BJ) (420 eV) gives single points on r²SCAN+rVV10's structures. In the DFT code each final energy had a search for lower electronic states with collinear spins, which doesn't try every magnetic order. There is no spin–orbit, zero-point or thermal term, and no vibrations were calculated. The free atom is in each method's lowest state, which needn't be the real atom's.", "search": "The learned potentials PET-MAD-S v1.6.0 and PET-OMat-S v1.0.0 (with D3) and a third one relaxed 490 random, grown and altered starts, and any that split or came within 4.3 Å of its periodic image was dropped. r²SCAN+rVV10 at 450 eV on a 1×1 k-mesh shifted off Γ began to relax 17 of their low structures, and went on with 7, of which 2 had the full settings. A potential also chose some of the relaxations' steps, but every structure here ends on DFT's own forces (at most 0.06 eV/Å, or 0.08 in the other relaxed methods).", "definitions": "A cluster is heaped if an atom sits on top of others, or stands over 1.2 Å above one and clearly further from the slab, so an upright one counts. Any other is called flat, and can be tilted, puckered or even three-dimensional. Either may be a saddle. One under which a bond of the slab has parted counts apart, as reacted. Reactions, alloying and defects weren't searched for. But for their difference, the energies are of the lower of flat and heaped, and a positive binding is a gain.", "known_errors": "This method missed our own marks against measurements. In r²SCAN+rVV10, dimers' binding on metals had a median error of 47% (0.09 eV; always guessing the measured median gives 34%), too strong in 6 of 14, with the right sign in 10 of 11 changes over 0.1 eV. Lone atoms' binding, nearly all on metals, had a median error of 26% (0.53 eV; always guessing the measured median gives 15%), too strong in 21 of 26, with the right sign in 48 of 62 changes over 0.1 eV. Whether the flat cluster of six is the lower gave the observed wetting in 50 of 59 pairs, and wrongly said 'wets' in 9 and 'does not wet' in 0, while guessing that metals alone are wetted gets 50. No nitride, silica or passivated face was among these. A search of twice the effort from another seed, on 25 random pairs of this sort, ended over 0.1 eV lower for 8 of 129 structures and as much higher for 1 (by at most 1.2 eV, or 11% of that one's binding against free atoms). It found 6 forms that the first hadn't, and missed 3. With a denser mesh (and a metal one layer thicker) or a wider sheet, the binding per atom of 12 clusters of four against free atoms moved by at most 0.09 eV (2%). Heaped less flat moved by at most 0.11 eV (10% of its mean size), but for one case whose new search missed the lowest heap, by 2.0 eV.", "doubts": ["Some of these results are doubtful; see the notes after them."], "note": "Its flat form's atoms differ in height by 1.5 Å, so that form isn't a level layer.", "energies_eV": {"heaped less flat, for the whole cluster (positive if flat is lower)": {"r²SCAN+rVV10": -0.49, "PBEsol": -0.63, "rev-vdW-DF2": -0.49, "HSE06+D3(BJ)": -0.54}, "binding per atom, against lone adatoms": {"r²SCAN+rVV10": -0.21, "PBEsol": -0.4, "rev-vdW-DF2": -0.18, "HSE06+D3(BJ)": -0.1}, "binding of the last atom, against a lone adatom": {"r²SCAN+rVV10": 0.12, "PBEsol": -0.04, "rev-vdW-DF2": 0.06}, "energy per atom over the bulk metal": {"r²SCAN+rVV10": 1.43, "PBEsol": 1.19, "rev-vdW-DF2": 1.19}, "binding per atom, against free atoms": {"r²SCAN+rVV10": 2.71, "PBEsol": 2.88, "rev-vdW-DF2": 2.41, "HSE06+D3(BJ)": 2.33}, "binding against two clusters, of 2 and 2 atoms": {"r²SCAN+rVV10": 0.49, "PBEsol": -0.14, "rev-vdW-DF2": 0.52, "HSE06+D3(BJ)": 0.76}}, "agreement_on_the_sign": {"heaped less flat, for the whole cluster (positive if flat is lower)": "all 4 methods agree", "binding per atom, against lone adatoms": "all 4 methods agree"}, "structures_in_r²SCAN+rVV10": {"surface_cell_ang": [[14.53, 0.0], [7.27, 12.59]], "flat": {"shape": "three-dimensional", "raised_atoms": 0, "distances_between_neighbours_ang": [2.32, 2.32, 2.34, 2.49, 2.5], "each_atom's_nearest_in_the_slab_ang": ["S 2.22", "S 2.22", "S 2.19, S 2.28, S 2.28", "S 2.19"], "heights_over_the_clean_slab's_highest_atom_but_H_ang": [2.09, 2.11, 0.62, 2.09], "largest_move_of_a_slab_atom_but_H_ang": 0.13, "bader_charge_e": 1.0, "atoms'_Hirshfeld_moments_muB": [0.0, 0.0, 0.0, 0.0], "moment_of_the_cell_muB": 0.6, "work_function_eV": 4.6, "binding_within_the_cluster_lifted_off_and_frozen_eV": 6.4, "binding_of_that_frozen_cluster_to_the_slab_eV": 3.94, "distance_to_its_periodic_image_ang": 11.6, "atoms_from_its_middle_ang": ["Cu 1.17 0.08 0.37", "Cu -1.17 0.10 0.38", "Cu 0.01 1.73 -1.11", "Cu -0.01 -1.91 0.36"], "nearest_slab_atoms_ang": ["S 0.01 -2.55 -1.73", "S 0.01 3.86 -1.64", "S 1.93 0.62 -1.65", "S -1.91 0.62 -1.65", "Hf 1.85 2.78 -3.18", "Hf -1.84 2.78 -3.17", "Hf 0.01 -0.43 -3.21"]}, "heaped": {"shape": "three-dimensional", "raised_atoms": 1, "distances_between_neighbours_ang": [2.33, 2.43, 2.44, 2.45, 2.46, 3.22], "each_atom's_nearest_in_the_slab_ang": ["S 2.33, S 2.37, S 2.42", "S 2.34, S 2.36, S 2.42", "S 2.24, S 2.24", "S 3.38"], "heights_over_the_clean_slab's_highest_atom_but_H_ang": [1.09, 1.09, 1.23, 2.9], "largest_move_of_a_slab_atom_but_H_ang": 0.27, "bader_charge_e": 1.15, "atoms'_Hirshfeld_moments_muB": [0.0, 0.0, 0.0, 0.0], "moment_of_the_cell_muB": 0.0, "work_function_eV": 4.42, "binding_within_the_cluster_lifted_off_and_frozen_eV": 5.86, "binding_of_that_frozen_cluster_to_the_slab_eV": 4.98, "distance_to_its_periodic_image_ang": 11.3, "atoms_from_its_middle_ang": ["Cu -1.61 0.52 -0.49", "Cu 1.61 0.52 -0.49", "Cu 0.00 -1.33 -0.35", "Cu 0.00 0.29 1.33"], "nearest_slab_atoms_ang": ["S 1.84 -1.61 -1.60", "S -1.84 -1.61 -1.61", "S 0.00 1.60 -1.80", "S 3.50 1.48 -1.52", "S -3.51 1.48 -1.53", "Hf -1.84 0.50 -3.29", "Hf 1.83 0.49 -3.29", "Hf 0.00 -2.73 -3.07"]}}, "states_in_HSE06+D3(BJ)": {"flat": {"moment_of_the_cell_muB": -1.0, "work_function_eV": 4.41}, "heaped": {"moment_of_the_cell_muB": 1.0, "work_function_eV": 4.28}, "clean slab": {"band_edges_from_the_vacuum_on_a_3x3_mesh_through_Gamma_eV": [-7.02, -4.89]}, "D3's_part_of_heaped_less_flat_which_can_jump_with_coordination_eV": -0.05}, "lone_adatom": {"binding_against_the_free_atom_eV": {"r²SCAN+rVV10": 2.92, "PBEsol": 3.28, "rev-vdW-DF2": 2.59, "HSE06+D3(BJ)": 2.43}, "in_r²SCAN+rVV10": {"each_atom's_nearest_in_the_slab_ang": ["S 2.20, S 2.20, S 2.20"], "heights_over_the_clean_slab's_highest_atom_but_H_ang": [0.51], "largest_move_of_a_slab_atom_but_H_ang": 0.08, "bader_charge_e": 0.49, "atoms'_Hirshfeld_moments_muB": [0.0], "moment_of_the_cell_muB": 0.0, "work_function_eV": 4.91}}, "free_atom's_unpaired_electrons": {"r²SCAN+rVV10": 1.0, "PBEsol": 1.0, "rev-vdW-DF2": 1.0, "HSE06+D3(BJ)": 1.0}, "bulk_metal_cohesive_energy_eV": {"r²SCAN+rVV10": 4.14, "PBEsol": 4.08, "rev-vdW-DF2": 3.6}, "clean_slab_in_r²SCAN+rVV10": {"band_edges_from_the_vacuum_on_a_3x3_mesh_through_Gamma_eV": [-6.71, -5.08]}, "other_runs": "Those of the lone adatom, the clean slab and the other references are in this pair's record of two atoms, and each smaller cluster's in its own.", "notes_on_the_results": {"doubts": ["The program questioned the state or energy of the lone adatom in HSE06+D3(BJ) (excitonic_instability) and the heaped cluster in HSE06+D3(BJ) (excitonic_instability)."]}, "run_times": ["relaxations with a learned potential, and not DFT, 5 runs (52 atoms): 1 to 14 s each on one shared H100.", "search for a cluster's structures on the learned potential PET-MAD-S v1.6.0 (52 atoms): 183 s on 8 vCPUs (AMD EPYC).", "search for a cluster's structures on the learned potential PET-OMat-S v1.0.0 (52 atoms): 143 s on 8 vCPUs (Intel Xeon).", "r²SCAN+rVV10 points of a first look at a cluster, in the DFT code, 9 runs (52 atoms): 105 to 379 s each on 8 vCPUs (AMD EPYC, AMD EPYC 9755, Intel Xeon).", "r²SCAN+rVV10 points of a first look at a cluster (first steps chosen on PET-MAD-S v1.6.0, corrected to them), in the DFT code, 6 runs (52 atoms): 109 to 290 s each on 8 vCPUs (AMD EPYC, Intel Xeon).", "r²SCAN+rVV10 points of a first look at a cluster (first steps chosen on PET-OMat-S v1.0.0, corrected to them), in the DFT code, 2 runs (52 atoms): 342 to 380 s each on 8 vCPUs (Intel Xeon).", "r²SCAN+rVV10 points that relax a cluster (first steps chosen on PET-MAD-S v1.6.0, corrected to them), in the DFT code, 3 runs (52 atoms): 118 to 355 s each on 8 vCPUs (AMD EPYC 9755, Intel Xeon).", "r²SCAN+rVV10 points that relax a cluster, in the DFT code (52 atoms): 83 s on 8 vCPUs (AMD EPYC 9755).", "r²SCAN+rVV10 points that relax a cluster, with the search for lower states (first steps chosen on PET-OMat-S v1.0.0, corrected to them), in the DFT code, 2 runs (52 atoms): 485 to 953 s each on 16 vCPUs (AMD EPYC, Intel Xeon).", "PBEsol points that relax a cluster, with the search for lower states (first steps chosen on PET-OMat-S v1.0.0, corrected to them), in the DFT code, 2 runs (52 atoms): 185 to 207 s each on 16 vCPUs (AMD EPYC, Intel Xeon).", "rev-vdW-DF2 points that relax a cluster, with the search for lower states (first steps chosen on PET-OMat-S v1.0.0, corrected to them), in the DFT code, 2 runs (52 atoms): 155 to 359 s each on 16 vCPUs (AMD EPYC, Intel Xeon).", "HSE06+D3(BJ) single point of a cluster on its slab, with the search for lower states, in the DFT code, 2 runs (52 atoms): 2,476 to 4,233 s each on 32 vCPUs (Intel Xeon).", "r²SCAN+rVV10 single points of a cluster lifted off its slab, with the search for lower states, in the DFT code, 2 runs (4 atoms): 134 to 233 s each on 8 vCPUs (AMD EPYC 9755, Intel Xeon)."]}